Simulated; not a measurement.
{"property": "nucleation of a metal on a surface: a small cluster, flat against heaped", "metal": "Nb", "atoms": 2, "substrate": "Ru(0001)", "series": ["Nb clusters on Ru(0001), by the number of atoms", "Clusters of 2 atoms on Ru(0001), by the metal", "Clusters of 2 Nb atoms, by the substrate"], "slab": "The slab was cut from the bulk crystal, and its lowest 32 atoms are held. Its cell has 64 atoms.", "method": "Plane-wave PAW DFT, with a dipole correction, a 3×3 k-mesh and 0.15 eV of Gaussian smearing, from which the energies are extrapolated to none. r²SCAN+rVV10 (cutoff 450 eV) chose the structures. RPBE (420 eV) and PBEsol (420 eV) relaxed those again wherever they give a value, with no wider search. Each of these has its own lattice constant, with r²SCAN+rVV10's c/a. In the DFT code each final energy had a search for lower electronic states with collinear spins, which doesn't try every magnetic order. There is no spin–orbit, zero-point or thermal term, and no vibrations were calculated. The free atom is in each method's lowest state, which needn't be the real atom's.", "search": "The learned potentials PET-MAD-S v1.6.0 and PET-OMat-S v1.0.0 (with D3) relaxed 200 random, grown and altered starts, and any that split or came within 4.3 Å of its periodic image was dropped. r²SCAN+rVV10 at 450 eV on a 2×2 k-mesh shifted off Γ began to relax 3 of their low structures, and went on with 1, of which 1 had the full settings. A potential also chose some of the relaxations' steps, but every structure here ends on DFT's own forces (at most 0.06 eV/Å, or 0.08 in the other relaxed methods).", "definitions": "A cluster is heaped if an atom sits on top of others, or stands over 1.2 Å above one and clearly further from the slab, so an upright one counts. Any other is called flat, and can be tilted, puckered or even three-dimensional. Either may be a saddle. One under which a bond of the slab has parted counts apart, as reacted. Reactions, alloying and defects weren't searched for. But for their difference, the energies are of the lower of flat and heaped, and a positive binding is a gain.", "known_errors": "This method missed our own marks against measurements. In r²SCAN+rVV10, dimers' binding on metals had a median error of 47% (0.09 eV; always guessing the measured median gives 34%), too strong in 6 of 14, with the right sign in 10 of 11 changes over 0.1 eV. Lone atoms' binding, nearly all on metals, had a median error of 26% (0.53 eV; always guessing the measured median gives 15%), too strong in 21 of 26, with the right sign in 48 of 62 changes over 0.1 eV. Whether the flat cluster of six is the lower gave the observed wetting in 50 of 59 pairs, and wrongly said 'wets' in 9 and 'does not wet' in 0, while guessing that metals alone are wetted gets 50. No nitride, silica or passivated face was among these. A search of twice the effort from another seed, on 25 random pairs of this sort, ended over 0.1 eV lower for 8 of 129 structures and as much higher for 1 (by at most 1.2 eV, or 11% of that one's binding against free atoms). It found 6 forms that the first hadn't, and missed 3. With a denser mesh (and a metal one layer thicker) or a wider sheet, the binding per atom of 12 clusters of four against free atoms moved by at most 0.09 eV (2%). Heaped less flat moved by at most 0.11 eV (10% of its mean size), but for one case whose new search missed the lowest heap, by 2.0 eV.", "doubts": ["Some of these results are doubtful; see the notes after them."], "energies_eV": {"binding per atom, against lone adatoms": {"r²SCAN+rVV10": -0.1, "RPBE": -0.08, "PBEsol": -0.08}, "binding of the last atom, against a lone adatom": {"r²SCAN+rVV10": -0.21, "RPBE": -0.15, "PBEsol": -0.17}, "energy per atom over the bulk metal": {"r²SCAN+rVV10": 0.0, "RPBE": 0.07, "PBEsol": 0.14}, "binding per atom, against free atoms": {"r²SCAN+rVV10": 6.76, "RPBE": 6.31, "PBEsol": 7.57}}, "agreement_on_the_sign": {"binding per atom, against lone adatoms": "all 3 methods agree"}, "forms_not_found": {"heaped": "The potentials' search gave no heaped structure, so DFT tried none."}, "structures_in_r²SCAN+rVV10": {"surface_cell_ang": [[10.79, 0.0], [5.39, 9.34]], "flat": {"shape": "a line", "raised_atoms": 0, "distances_between_neighbours_ang": [3.2], "each_atom's_nearest_in_the_slab_ang": ["Ru 2.32, Ru 2.38, Ru 2.49", "Ru 2.32, Ru 2.38, Ru 2.49"], "heights_over_the_clean_slab's_highest_atom_but_H_ang": [1.85, 1.85], "largest_move_of_a_slab_atom_but_H_ang": 0.18, "bader_charge_e": 1.6, "atoms'_Hirshfeld_moments_muB": [0.0, 0.0], "moment_of_the_cell_muB": 0.0, "work_function_eV": 3.78, "binding_within_the_cluster_lifted_off_and_frozen_eV": 1.19, "binding_of_that_frozen_cluster_to_the_slab_eV": 12.33, "distance_to_its_periodic_image_ang": 7.6, "atoms_from_its_middle_ang": ["Nb -0.80 1.39 0.00", "Nb 0.80 -1.39 0.00"], "nearest_slab_atoms_ang": ["Ru -0.61 2.86 -1.78", "Ru 2.18 -1.96 -1.78", "Ru -2.06 0.38 -1.75", "Ru -0.70 -1.97 -1.75", "Ru 0.78 0.45 -1.68"]}}, "lone_adatom": {"binding_against_the_free_atom_eV": {"r²SCAN+rVV10": 6.86, "RPBE": 6.39, "PBEsol": 7.65}, "in_r²SCAN+rVV10": {"each_atom's_nearest_in_the_slab_ang": ["Ru 2.39, Ru 2.39, Ru 2.39"], "heights_over_the_clean_slab's_highest_atom_but_H_ang": [1.8], "largest_move_of_a_slab_atom_but_H_ang": 0.13, "bader_charge_e": 0.88, "atoms'_Hirshfeld_moments_muB": [0.0], "moment_of_the_cell_muB": 0.0, "work_function_eV": 4.34}}, "free_atom's_unpaired_electrons": {"r²SCAN+rVV10": 5.0, "RPBE": 5.0, "PBEsol": 5.0}, "bulk_metal_cohesive_energy_eV": {"r²SCAN+rVV10": 6.76, "RPBE": 6.39, "PBEsol": 7.7}, "clean_slab_in_r²SCAN+rVV10": {"work_function_eV": 5.15}, "notes_on_the_results": {"doubts": ["The program questioned the state or energy of the free atom in PBEsol (fractionally_occupied_shell)."]}, "run_times": ["search for a cluster's structures on the learned potential PET-MAD-S v1.6.0, 2 runs (65 to 66 atoms): 155 to 434 s each on 8 vCPUs (AMD EPYC).", "search for a cluster's structures on the learned potential PET-OMat-S v1.0.0, 2 runs (65 to 66 atoms): 86 to 295 s each on 8 vCPUs (AMD EPYC).", "r²SCAN+rVV10 points of a first look at a cluster (first steps chosen on PET-MAD-S v1.6.0, corrected to them), in the DFT code, 3 runs (65 to 66 atoms): 150 to 173 s each on 8 vCPUs (AMD EPYC 9755, Intel Xeon).", "r²SCAN+rVV10 points of a first look at a cluster (first steps chosen on PET-OMat-S v1.0.0, corrected to them), in the DFT code, 4 runs (65 to 66 atoms): 91 to 179 s each on 8 vCPUs (Intel Xeon).", "r²SCAN+rVV10 points that relax a cluster, with the search for lower states (first steps chosen on PET-MAD-S v1.6.0, corrected to them), in the DFT code, 2 runs (65 to 66 atoms): 926 to 2,083 s each on 16 vCPUs (AMD EPYC, Intel Xeon 6975P-C).", "RPBE points that relax a cluster, with the search for lower states (first steps chosen on PET-MAD-S v1.6.0, corrected to them), in the DFT code, 2 runs (65 to 66 atoms): 383 to 432 s each on 16 vCPUs (AMD EPYC, Intel Xeon 6975P-C).", "PBEsol points that relax a cluster, with the search for lower states (first steps chosen on PET-MAD-S v1.6.0, corrected to them), in the DFT code, 2 runs (65 to 66 atoms): 228 to 393 s each on 16 vCPUs (AMD EPYC, Intel Xeon).", "r²SCAN+rVV10 single points of a cluster lifted off its slab, with the search for lower states, in the DFT code (2 atoms): 1,064 s on 8 vCPUs (AMD EPYC 9755).", "r²SCAN+rVV10 relaxation of a bulk metal in the DFT code, 2 runs (1 to 2 atoms): 10 to 12 s each on 8 vCPUs (AMD EPYC).", "r²SCAN+rVV10 relaxation of a clean slab (64 atoms): 989 s on 16 vCPUs (AMD EPYC).", "test of whether clusters break a slab's bonds, on the learned potential PET-MAD-S v1.6.0 (68 atoms): 238 s on 4 vCPUs (Intel Xeon).", "test of whether clusters break a slab's bonds, on the learned potential PET-OMat-S v1.0.0 (68 atoms): 169 s on 4 vCPUs (AMD EPYC).", "RPBE relaxation of a bulk metal in the DFT code, 2 runs (1 to 2 atoms): 8 s each on 8 vCPUs (AMD EPYC).", "RPBE relaxation of a clean slab, 2 runs (64 atoms): 16 to 204 s each on 16 vCPUs (AMD EPYC).", "PBEsol relaxation of a bulk metal in the DFT code, 2 runs (1 to 2 atoms): 8 s each on 8 vCPUs (AMD EPYC).", "PBEsol relaxation of a clean slab, 2 runs (64 atoms): 16 to 181 s each on 16 vCPUs (AMD EPYC).", "r²SCAN+rVV10 single point of a clean slab, with the search for lower states, in the DFT code (64 atoms): 909 s on 16 vCPUs (AMD EPYC).", "r²SCAN+rVV10 states of a free atom in the DFT code (1 atoms): 89 s on 8 vCPUs (AMD EPYC).", "RPBE single point of a clean slab, with the search for lower states, in the DFT code (64 atoms): 220 s on 16 vCPUs (AMD EPYC).", "RPBE states of a free atom in the DFT code (1 atoms): 17 s on 8 vCPUs (AMD EPYC).", "PBEsol single point of a clean slab, with the search for lower states, in the DFT code (64 atoms): 203 s on 16 vCPUs (AMD EPYC).", "PBEsol states of a free atom in the DFT code (1 atoms): 28 s on 8 vCPUs (AMD EPYC)."]}